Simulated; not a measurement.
{"material": "I4/mcm W₅Si₃(110) on I-43d Th₃Sb₄(110)", "family": "metals on semiconductors and insulators", "design": {"substrate": "Th3Sb4", "film": "W5Si3", "fit": 1}, "method": "One abrupt interface between two stoichiometric slabs in vacuum, at 0 K, with the film strained to the substrate. Indices are on the axes of each space group's standard setting. Each crystal was relaxed beforehand in r²SCAN+rVV10 in VASP. The learned potential PET-MAD ranked its faces and endings, and with D3 chose the arrangement, and but for magnetic metals and some other magnets set the film's thinning and inner displacements and each slab's far face, which DFT holds as they are. r²SCAN+rVV10 in our DFT code (PAW, 480 eV, dipole correction) relaxed up to 6 Å on each side of the interface, and the same atoms of each slab alone, for up to three pairs of endings. The values are those of the pair with the highest work of separation less the cost of its two cuts, which is the potential's less what the bare slabs gain in DFT. Band edges are those of the unstrained bulk crystals in HSE06, plus any spin–orbit shift from r²SCAN in VASP, lined up by the atoms' potentials in each slab's middle, and followed to the interface along any field there.", "check_against_measurements": {"summary": "The barriers were compared with published measurements on 249 pairs, whatever face was measured and with a pair's two barriers related by its measured gap, and were 0.45 eV off for electrons and 0.53 for holes (root mean square), with the largest misses on wide gaps. Their differences between two substrates under one metal beat predicting none, though for electrons only narrowly without the gaps of over 5 eV, but those between two metals on one substrate didn't: they were 0.44 eV off against 0.38, though 70% of those measured at 0.2 eV or more had the right sign. The works were compared with those of 62 pairs, mostly from liquid drops on ceramics or glass and then raised by 28% (the median by which the solid metals' calculated surface energies exceed their liquids' measured surface tensions), and were 0.76 J/m² too high on average, most of all on nitrides, SiC and diamond, and their differences were worse than predicting none (1.04 against 0.54 J/m²). The dipole is unchecked. Where two metals' barriers were calculated to differ by 0.65 eV or more, the measured difference was typically a third of that, so a ranking of metals is the calculation's, and may not hold in real contacts. The 25 electron barriers that were calculated at 0.6 eV or less, with 1.5 eV or more for holes, were 0.5 eV too low on average. About a fifth of the library was added after this comparison: most of its magnets, ordered alloys and semimetals, every crystal of over 24 atoms, and those with Pr, Nd or a noble gas. Eleven electron barriers with those metals, seven of them Cr's, were then 0.77 eV off, or 0.43 without Cr on BN, which was 2.2 eV too low. Three more were stopped unfinished.", "properties": {"electron barrier": {"bar": "missed, with an error in a change of substrate of 0.63 eV, against a bar of 0.40 and 1.31 for predicting no change", "least_change_taken_as_resolved": "0.65 eV"}, "hole barrier": {"bar": "missed, with an error in a change of substrate of 0.80 eV, against a bar of 0.40 and 1.71 for predicting no change", "least_change_taken_as_resolved": "0.8 eV"}}, "failed": {"a barrier's change between two metals on one substrate": "an error of 0.44 eV, against a bar of 0.40 and 0.38 for predicting no change", "work of separation": "an error in a change of 1.04 J/m², against a bar of 0.45 and 0.54 for predicting no change"}}, "known_limit": "Against measurements of liquid metals on crystals with a gap, this method's works of separation did worse than predicting no change. They are those of ideal, clean faces, and can be many times the measured ones, above all on diamond, SiC and nitrides.", "warnings": ["Nothing tests how far the two crystals would react in time, or whether this interface could be grown. Other faces, endings or oxygen contents can give very different values."], "caution": "Some of these results are doubtful; see the notes after them.", "substrate": {"formula": "Th3Sb4", "space_group": "I-43d", "lattice_lengths_A": [9.432, 9.432, 9.432], "face": "(110)", "cells_in_the_ending": 1, "outer_planes_before_relaxing": "Sb, ThSb at 0.9 Å, Th at 1.7 Å, ThSb at 2.4 Å (the cut goes through a plane of Sb₂, and leaves it partly filled, with Sb)", "on_the_relaxed_bare_face": "each element's outermost atom lies at a depth of 0.0 Å for Sb and 1.0 Å for Th", "hse06_gap_eV": 0.14, "r2scan_rvv10_gap_without_spin_orbit_coupling_eV": 0.24, "spin_orbit_coupling_included": true, "bare_ionisation_energy_eV": 4.6, "bare_electron_affinity_eV": 4.47}, "film": {"formula": "W5Si3", "space_group": "I4/mcm", "lattice_lengths_A": [9.595, 9.595, 4.925], "face": "(110)", "cells_in_the_ending": 1, "outer_planes_before_relaxing": "W₂Si, W₂ at 1.0 Å, W₂Si₂ at 2.4 Å", "on_the_relaxed_bare_face": "each element's outermost atom lies at a depth of 0.0 Å for Si and 0.3 Å for W", "note": "The lattice lengths are the unstrained crystal's, and the bare levels the strained film's.", "bare_work_function_eV": 4.77}, "fit": "4 cells of W₅Si₃(110) on 2 of Th₃Sb₄(110), with [001] along [001], in 125.8 Å² and 226 atoms; the film is strained by −1.7% and −4.2% in the plane and +2.5% along its normal", "values": {"electron_barrier_eV": -0.09, "hole_barrier_eV": 0.22, "work_of_separation_J_per_m2": 2.21, "shortest_distance_across_A": 2.65, "interface_dipole_eV": 0.39}, "standard_errors": {"electron_barrier_eV": 0.2, "hole_barrier_eV": 0.2, "interface_dipole_eV": 0.2}, "definitions": {"electron_barrier_eV": "The substrate's conduction edge less the Fermi level.", "hole_barrier_eV": "The Fermi level less the substrate's valence edge.", "work_of_separation_J_per_m2": "The energy to part the interface into two relaxed slabs, with the film still strained.", "shortest_distance_across_A": "The shortest distance between an atom of the substrate and one of the film.", "interface_dipole_eV": "How far joining raises the film's levels against the substrate's, from where a common vacuum level puts them.", "standard_errors": "Rough allowances for tied endings, a field in a slab, charge in r²SCAN's bands or a semimetal's gap on the k-mesh. They aren't statistical, and leave out the method's own error."}, "search": ["the learned potential PET-MAD, with D3's dispersion, relaxed 40 placings of 3 pairs of endings, and has a work of separation of 2.43 J/m² for this one", "Th₃Sb₄ ends, before relaxing and in one cell of its face, in Sb, ThSb at 0.9 Å, Th at 1.7 Å, ThSb at 2.4 Å (the cut goes through a plane of Sb₂, and leaves it partly filled, with Sb)", "W₅Si₃ ends, before relaxing and in one cell of its face, in W₂Si, W₂ at 1.0 Å, W₂Si₂ at 2.4 Å"], "other_endings": ["in the same DFT with W₅Si₃ ending in Si, W₂Si at 1.0 Å, W₂ at 2.0 Å (the cut goes through a plane of Si₂, and leaves it partly filled, with Si), which ranks 0.11 J/m² behind: electron barrier −0.15 eV, hole barrier 0.29 eV, dipole +0.73 eV and work of separation 2.17 J/m², with a bare work function of 5.04 eV for W₅Si₃ and Si–Sb nearest across (its joined cell's furthest atom, of Sb, moved 2.01 Å; less sure, for charge in r²SCAN's own bands, a negative barrier and a rearranged joined cell)", "in the same DFT with W₅Si₃ ending in Si₂, W₂Si at 1.0 Å, W₂ at 2.0 Å, which ranks 0.67 J/m² behind: electron barrier −0.18 eV, hole barrier 0.31 eV, dipole +0.49 eV and work of separation 1.63 J/m², with a bare work function of 4.78 eV for W₅Si₃ and Si–Sb nearest across (its joined cell's furthest atom, of Sb, moved 2.17 Å; less sure, for charge in r²SCAN's own bands, a negative barrier and a rearranged joined cell)"], "bonding": "shortest distance across 2.65 Å (W–Sb, the film's atom first); contacts within 1.17 times their covalent radii and 0.7 Å of both atoms' shortest: W–Sb 10.3 per nm² at 2.65–3.15 Å, Si–Sb 0.8 per nm² at 2.73 Å, Si–Th 1.6 per nm² at 2.82–3.02 Å, W–Th 5.6 per nm² at 2.95–3.41 Å", "structure": {"cell_A": [[5.446, 7.701, 0.0], [-10.891, 7.701, 0.0], [0.0, 0.0, 50.4]], "symbols": "Sb Th Sb Th Sb Th Sb Sb Th Sb Th Sb Th Sb Sb Th Sb Th Sb Th Sb Sb Th Sb Th Sb Th Sb Sb Th Sb Th Sb Th Sb Sb Th Sb Th Sb Th Sb Sb Th Sb Th Sb Th Sb Sb Th Sb Th Sb Th Sb Sb Th Sb Th Sb Th Sb Sb Th Sb Th Sb Th Sb Sb Th Sb Th Sb Th Sb Sb Th Sb Th Sb Th Sb Sb Th Sb Th Sb Th Sb Sb Th Sb Th Sb Th Sb Si Si W W Si W W W W Si Si W W Si W W Si Si W W Si W W W W Si Si W W Si W W Si Si W W Si W W W W Si Si W W Si W W Si Si W W Si W W W W Si Si W W Si W W Si Si W W Si W W W W Si Si W W Si W W Si Si W W Si W W W W Si Si W W Si W W Si Si W W Si W W W W Si Si W W Si W W Si Si W W Si W W W W Si Si W W Si W W", "substrate_atoms": 98, "positions_from_the_learned_potential_A": [[-9.13, 7.89, 6.55], [1.97, 7.52, 7.59], [-4.89, 10.37, 7.43], [-2.17, 5.68, 8.36], [2.9, 4.56, 8.53], [0.72, 2.25, 8.86], [-8.09, 7.71, 9.96], [-4.01, 7.75, 9.92], [-6.14, 10.2, 10.59], [-0.88, 4.38, 10.91], [2.07, 5.74, 11.45], [1.8, 2.54, 12.09], [-2.04, 7.22, 12.32], [-5.01, 8.4, 13.16], [-6.37, 12.25, 13.16], [-0.68, 3.37, 13.99], [0.43, 6.39, 14.22], [-7.49, 9.63, 14.82], [0.43, 0.62, 15.43], [3.4, 6.26, 15.66], [-5.39, 11.55, 16.49], [1.42, 3.85, 16.49], [-0.68, 6.26, 17.32], [-6.37, 8.32, 17.56], [-0.68, 1.93, 18.16], [-6.37, 14.09, 18.76], [-7.49, 11.07, 18.99], [0.43, 4.55, 19.83], [-9.1, 8.4, 19.83], [2.04, 7.22, 20.66], [-5.01, 10.24, 20.89], [-2.04, 5.78, 21.49], [3.16, 4.47, 22.09], [0.68, 2.41, 22.33], [-8.11, 7.7, 23.16], [-4.03, 7.7, 23.16], [-6.13, 10.11, 23.99], [-0.9, 4.39, 24.19], [2.01, 5.74, 24.83], [-9.05, 10.18, 25.67], [-2.0, 7.16, 25.51], [-5.07, 8.49, 26.33], [-6.32, 12.19, 26.38], [-0.48, 3.19, 27.74], [0.26, 6.26, 27.54], [-7.29, 9.48, 28.65], [-10.23, 8.02, 29.1], [3.19, 6.39, 28.41], [-5.5, 12.09, 29.6], [-0.96, 7.89, 6.55], [-6.19, 7.52, 7.59], [-2.17, 2.66, 7.43], [-4.89, 13.38, 8.36], [-5.27, 4.56, 8.53], [-2.01, 9.95, 8.86], [0.07, 7.71, 9.96], [4.16, 7.75, 9.92], [-3.42, 2.5, 10.59], [-3.61, 12.08, 10.91], [-6.1, 5.74, 11.45], [-0.93, 10.24, 12.09], [-4.76, 14.92, 12.32], [3.16, 8.4, 13.16], [-3.65, 4.55, 13.16], [-3.4, 11.07, 13.99], [-7.73, 6.39, 14.22], [0.68, 9.63, 14.82], [-2.29, 8.32, 15.43], [-4.76, 6.26, 15.66], [-2.67, 3.85, 16.49], [-1.3, 11.55, 16.49], [-3.4, 13.96, 17.32], [1.8, 8.32, 17.56], [-3.4, 9.63, 18.16], [-3.65, 6.39, 18.76], [0.68, 11.07, 18.99], [-2.29, 12.25, 19.83], [-0.93, 8.4, 19.83], [-6.13, 7.22, 20.66], [-2.29, 2.54, 20.89], [-4.76, 13.48, 21.49], [-5.01, 4.47, 22.09], [-2.04, 10.11, 22.33], [0.06, 7.7, 23.16], [4.14, 7.7, 23.16], [2.04, 10.11, 23.99], [-3.64, 12.13, 24.24], [-6.17, 5.72, 24.86], [-0.91, 10.19, 25.58], [-10.16, 7.21, 25.67], [3.16, 8.63, 26.43], [-3.61, 4.47, 26.37], [-3.43, 10.92, 27.43], [-7.84, 6.22, 27.91], [0.64, 9.61, 28.74], [-2.07, 8.07, 28.45], [-4.73, 6.4, 28.48], [-2.83, 4.28, 29.62], [-2.9, 4.35, 43.85], [1.19, 10.13, 43.85], [-3.31, 11.87, 42.68], [-1.12, 10.31, 42.69], [-6.3, 5.31, 42.75], [-4.41, 3.98, 41.72], [-8.19, 6.65, 41.72], [-2.9, 10.12, 40.29], [-1.54, 12.05, 40.29], [-4.07, 12.4, 40.3], [-0.36, 9.78, 40.31], [-8.22, 6.68, 38.91], [-4.37, 3.95, 38.91], [-6.3, 5.32, 37.97], [-1.13, 10.32, 37.87], [-3.3, 11.86, 37.87], [1.19, 10.13, 36.83], [-2.89, 4.35, 36.83], [-7.39, 6.09, 35.8], [-5.21, 4.55, 35.81], [-2.22, 11.09, 35.71], [-0.3, 9.74, 34.77], [-4.13, 12.45, 34.76], [-1.54, 12.05, 33.38], [-2.91, 10.14, 33.38], [-8.14, 6.62, 33.32], [-4.44, 4.0, 33.38], [-4.05, 12.46, 31.96], [-0.29, 9.71, 31.97], [-2.17, 11.05, 30.86], [-5.25, 4.53, 31.05], [-7.36, 6.06, 30.89], [-4.26, 13.97, 43.85], [-5.62, 12.05, 43.85], [0.77, 6.09, 42.68], [2.97, 4.54, 42.69], [3.23, 7.24, 42.75], [-5.77, 13.6, 41.72], [1.34, 8.58, 41.72], [1.19, 4.35, 40.29], [2.55, 6.28, 40.29], [0.01, 6.63, 40.3], [-7.17, 11.7, 40.31], [1.31, 8.6, 38.91], [-5.74, 13.58, 38.91], [3.23, 7.24, 37.97], [2.96, 4.55, 37.87], [0.78, 6.08, 37.87], [-5.62, 12.05, 36.83], [-4.26, 13.98, 36.83], [2.15, 8.01, 35.82], [4.33, 6.47, 35.81], [1.87, 5.31, 35.72], [-7.1, 11.65, 34.75], [-0.05, 6.67, 34.76], [2.58, 6.26, 33.4], [1.19, 4.36, 33.39], [1.38, 8.54, 33.43], [-5.79, 13.6, 33.38], [-0.06, 6.7, 32.01], [-7.16, 11.62, 31.87], [1.81, 5.34, 30.96], [4.4, 6.51, 31.09], [2.13, 7.98, 31.11], [-0.17, 8.2, 43.85], [-1.54, 6.28, 43.85], [-6.04, 8.02, 42.68], [-3.84, 6.46, 42.69], [-3.58, 9.16, 42.75], [-1.69, 7.83, 41.72], [-5.47, 10.5, 41.72], [-5.62, 6.27, 40.29], [-4.26, 8.2, 40.29], [-6.8, 8.55, 40.3], [-3.08, 5.93, 40.31], [-5.5, 10.53, 38.91], [-1.65, 7.81, 38.91], [-3.58, 9.17, 37.97], [-3.85, 6.47, 37.87], [-6.02, 8.01, 37.87], [-1.53, 6.28, 36.83], [-0.17, 8.2, 36.83], [-4.67, 9.94, 35.8], [-2.49, 8.4, 35.82], [-4.95, 7.24, 35.73], [-3.02, 5.89, 34.76], [-6.87, 8.61, 34.74], [-4.28, 8.22, 33.43], [-5.62, 6.28, 33.4], [-5.45, 10.5, 33.33], [-1.75, 7.87, 33.41], [-6.89, 8.6, 31.93], [-2.99, 5.91, 31.97], [-4.95, 7.29, 31.12], [-2.48, 8.4, 31.02], [-4.62, 9.91, 31.02], [-6.98, 10.12, 43.85], [-8.34, 8.2, 43.85], [-1.95, 2.24, 42.68], [0.24, 0.69, 42.69], [0.5, 3.39, 42.75], [-8.49, 9.75, 41.72], [-1.39, 4.73, 41.72], [3.91, 8.2, 40.29], [-0.17, 2.43, 40.29], [-2.71, 2.78, 40.3], [-9.89, 7.85, 40.31], [-1.42, 4.75, 38.91], [-8.46, 9.73, 38.91], [0.51, 3.39, 37.97], [0.23, 0.7, 37.87], [-1.94, 2.23, 37.87], [-8.34, 8.2, 36.83], [-6.98, 10.13, 36.83], [-0.58, 4.16, 35.81], [1.6, 2.62, 35.8], [-0.84, 1.47, 35.71], [-9.81, 7.81, 34.75], [-2.77, 2.82, 34.77], [-0.18, 2.43, 33.35], [3.93, 8.2, 33.41], [-1.36, 4.69, 33.4], [-8.53, 9.8, 33.33], [-2.82, 2.77, 31.98], [-9.81, 7.86, 31.97], [-0.96, 1.51, 30.91], [1.52, 2.64, 30.91], [-0.56, 4.18, 31.09]], "relaxed_positions_A": [[-9.13, 7.89, 6.55], [1.97, 7.52, 7.59], [-4.89, 10.37, 7.43], [-2.17, 5.68, 8.36], [2.9, 4.56, 8.53], [0.72, 2.25, 8.86], [-8.09, 7.71, 9.96], [-4.01, 7.75, 9.92], [-6.14, 10.2, 10.59], [-0.88, 4.38, 10.91], [2.07, 5.74, 11.45], [1.8, 2.54, 12.09], [-2.04, 7.22, 12.32], [-5.01, 8.4, 13.16], [-6.37, 12.25, 13.16], [-0.68, 3.37, 13.99], [0.43, 6.39, 14.22], [-7.49, 9.63, 14.82], [0.43, 0.62, 15.43], [3.4, 6.26, 15.66], [-5.39, 11.55, 16.49], [1.42, 3.85, 16.49], [-0.68, 6.26, 17.32], [-6.37, 8.32, 17.56], [-0.68, 1.93, 18.16], [-6.37, 14.09, 18.76], [-7.49, 11.07, 18.99], [0.43, 4.55, 19.83], [-9.1, 8.4, 19.83], [2.04, 7.22, 20.66], [-5.01, 10.24, 20.89], [-2.04, 5.78, 21.49], [3.16, 4.47, 22.09], [0.68, 2.41, 22.33], [-8.11, 7.7, 23.16], [-4.03, 7.7, 23.16], [-6.13, 10.11, 23.99], [-0.88, 4.4, 24.24], [2.04, 5.76, 24.84], [-9.0, 10.22, 25.7], [-2.01, 7.2, 25.52], [-5.1, 8.48, 26.36], [-6.32, 12.22, 26.36], [-0.58, 3.31, 27.55], [0.24, 6.35, 27.52], [-7.25, 9.31, 28.89], [-10.29, 8.14, 29.07], [3.14, 6.32, 28.51], [-5.49, 12.02, 29.64], [-0.96, 7.89, 6.55], [-6.19, 7.52, 7.59], [-2.17, 2.66, 7.43], [-4.89, 13.38, 8.36], [-5.27, 4.56, 8.53], [-2.01, 9.95, 8.86], [0.07, 7.71, 9.96], [4.16, 7.75, 9.92], [-3.42, 2.5, 10.59], [-3.61, 12.08, 10.91], [-6.1, 5.74, 11.45], [-0.93, 10.24, 12.09], [-4.76, 14.92, 12.32], [3.16, 8.4, 13.16], [-3.65, 4.55, 13.16], [-3.4, 11.07, 13.99], [-7.73, 6.39, 14.22], [0.68, 9.63, 14.82], [-2.29, 8.32, 15.43], [-4.76, 6.26, 15.66], [-2.67, 3.85, 16.49], [-1.3, 11.55, 16.49], [-3.4, 13.96, 17.32], [1.8, 8.32, 17.56], [-3.4, 9.63, 18.16], [-3.65, 6.39, 18.76], [0.68, 11.07, 18.99], [-2.29, 12.25, 19.83], [-0.93, 8.4, 19.83], [-6.13, 7.22, 20.66], [-2.29, 2.54, 20.89], [-4.76, 13.48, 21.49], [-5.01, 4.47, 22.09], [-2.04, 10.11, 22.33], [0.06, 7.7, 23.16], [4.14, 7.7, 23.16], [2.04, 10.11, 23.99], [-3.63, 12.17, 24.24], [-6.15, 5.72, 24.86], [-0.9, 10.23, 25.53], [-10.11, 7.25, 25.69], [3.17, 8.56, 26.44], [-3.6, 4.45, 26.4], [-3.46, 11.0, 27.29], [-7.77, 6.19, 27.89], [0.78, 9.53, 28.75], [-2.1, 8.24, 28.48], [-4.67, 6.39, 28.52], [-2.78, 4.25, 29.68], [-2.88, 4.35, 43.95], [1.2, 10.13, 43.94], [-3.3, 11.87, 42.77], [-1.1, 10.31, 42.78], [-6.29, 5.31, 42.85], [-4.39, 3.98, 41.82], [-8.18, 6.65, 41.81], [-2.88, 10.12, 40.38], [-1.52, 12.05, 40.38], [-4.06, 12.4, 40.4], [-0.34, 9.78, 40.4], [-8.21, 6.68, 39.0], [-4.36, 3.95, 39.0], [-6.29, 5.31, 38.06], [-1.11, 10.32, 37.96], [-3.29, 11.86, 37.96], [1.2, 10.13, 36.93], [-2.88, 4.35, 36.92], [-7.37, 6.09, 35.88], [-5.21, 4.55, 35.91], [-2.2, 11.1, 35.78], [-0.29, 9.74, 34.82], [-4.12, 12.46, 34.81], [-1.51, 12.04, 33.44], [-2.89, 10.14, 33.45], [-8.13, 6.61, 33.41], [-4.43, 4.01, 33.47], [-4.06, 12.45, 32.01], [-0.24, 9.66, 32.01], [-2.13, 11.08, 30.98], [-5.22, 4.55, 31.13], [-7.34, 6.06, 31.01], [-4.24, 13.97, 43.95], [-5.61, 12.05, 43.94], [0.78, 6.09, 42.77], [2.98, 4.54, 42.78], [3.24, 7.24, 42.85], [-5.76, 13.6, 41.82], [1.35, 8.58, 41.81], [1.2, 4.35, 40.38], [2.56, 6.28, 40.38], [0.02, 6.63, 40.4], [-7.15, 11.7, 40.4], [1.32, 8.6, 39.0], [-5.72, 13.58, 39.0], [3.24, 7.24, 38.06], [2.97, 4.55, 37.96], [0.8, 6.08, 37.96], [-5.6, 12.05, 36.93], [-4.24, 13.98, 36.92], [2.17, 8.0, 35.91], [4.34, 6.47, 35.9], [1.89, 5.32, 35.79], [-7.09, 11.66, 34.81], [-0.05, 6.68, 34.83], [2.59, 6.27, 33.44], [1.2, 4.38, 33.46], [1.42, 8.54, 33.51], [-5.79, 13.6, 33.44], [-0.07, 6.72, 32.07], [-7.15, 11.63, 31.91], [1.81, 5.34, 31.04], [4.47, 6.54, 31.13], [2.15, 7.97, 31.18], [-0.16, 8.2, 43.95], [-1.52, 6.28, 43.94], [-6.02, 8.01, 42.77], [-3.83, 6.46, 42.78], [-3.57, 9.16, 42.85], [-1.67, 7.83, 41.82], [-5.46, 10.5, 41.81], [-5.61, 6.27, 40.38], [-4.24, 8.2, 40.38], [-6.78, 8.55, 40.4], [-3.07, 5.93, 40.4], [-5.49, 10.53, 39.0], [-1.64, 7.8, 39.0], [-3.56, 9.17, 38.06], [-3.84, 6.47, 37.96], [-6.01, 8.01, 37.96], [-1.52, 6.28, 36.93], [-0.16, 8.2, 36.92], [-4.66, 9.94, 35.87], [-2.49, 8.41, 35.92], [-4.94, 7.24, 35.8], [-3.01, 5.89, 34.84], [-6.86, 8.61, 34.79], [-4.27, 8.22, 33.5], [-5.61, 6.28, 33.47], [-5.45, 10.52, 33.4], [-1.75, 7.88, 33.5], [-6.89, 8.63, 32.01], [-2.97, 5.9, 32.05], [-4.95, 7.3, 31.17], [-2.43, 8.37, 31.1], [-4.56, 9.89, 31.13], [-6.97, 10.12, 43.95], [-8.33, 8.2, 43.94], [-1.94, 2.24, 42.77], [0.26, 0.69, 42.78], [0.52, 3.39, 42.85], [-8.48, 9.75, 41.82], [-1.37, 4.73, 41.81], [3.92, 8.2, 40.38], [-0.16, 2.43, 40.38], [-2.7, 2.78, 40.4], [-9.87, 7.85, 40.4], [-1.4, 4.75, 39.0], [-8.44, 9.73, 39.0], [0.52, 3.39, 38.06], [0.25, 0.7, 37.96], [-1.93, 2.23, 37.96], [-8.33, 8.2, 36.93], [-6.96, 10.13, 36.92], [-0.55, 4.15, 35.9], [1.62, 2.62, 35.89], [-0.82, 1.48, 35.8], [-9.8, 7.8, 34.8], [-2.77, 2.82, 34.83], [-0.16, 2.44, 33.46], [3.95, 8.21, 33.5], [-1.35, 4.7, 33.5], [-8.53, 9.83, 33.38], [-2.82, 2.78, 32.03], [-9.75, 7.85, 32.0], [-0.94, 1.49, 31.05], [1.49, 2.65, 30.93], [-0.54, 4.17, 31.22]], "largest_force_eV_per_A": 0.079}, "notes_on_the_results": {"warnings": ["Th₃Sb₄'s bare levels, and so the dipole, are those of its partly filled plane, and may be far from a real surface's. So may the line-up, where the crystals hardly bond.", "The Fermi level has reached r²SCAN's own conduction band, whose carriers hold it back, so the barriers are less sure. The edges are read just behind the relaxed atoms.", "A negative barrier's size isn't reliable, since the edges were corrected after the charge had settled, and the k-mesh misses the band's extremum. It means that there is little or no barrier, and that the other is about the gap."]}, "run_times": ["structure search with the learned potential PET-MAD and D3 (226 atoms): 429 s on 16 vCPUs (AMD EPYC).", "r²SCAN+rVV10 potentials and edges of a bulk crystal in our DFT code (14 atoms): 9 s on 16 vCPUs (AMD EPYC).", "HSE06 band edges of a bulk crystal in our DFT code (14 atoms): 110 s on 16 vCPUs (Intel Xeon).", "r²SCAN+rVV10 relaxation of a slab in our DFT code, 7 runs (98 to 226 atoms): 240 to 2,006 s each on 16 vCPUs (AMD EPYC, Intel Xeon).", "r²SCAN+rVV10 single point of a slab in our DFT code, 3 runs (226 atoms): 824 to 1,234 s each on 60 vCPUs (Intel Xeon).", "r²SCAN+rVV10 single point of a slab in our DFT code, 4 runs (98 to 128 atoms): 159 to 468 s each on 16 vCPUs (Intel Xeon)."]}